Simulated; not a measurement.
{"material": "F-43m ZnS(111)A on I4₁/amd CaCrO₄(100)", "family": "junctions of semiconductors and insulators", "design": {"substrate": "CaCrO4", "film": "ZnS", "fit": 1}, "method": "One abrupt interface between two stoichiometric slabs in vacuum, at 0 K, with the film strained to the substrate. Indices are on the axes of each space group's standard setting. Each crystal was relaxed beforehand in r²SCAN+rVV10 in VASP. The learned potential PET-MAD ranked its faces and endings, and with D3 chose the arrangement, and but for magnetic metals and some other magnets set the film's thinning and inner displacements and each slab's far face, which DFT holds as they are. r²SCAN+rVV10 in our DFT code (PAW, 480 eV, dipole correction) relaxed up to 6 Å on each side of the interface, and the same atoms of each slab alone, for up to three pairs of endings. The values are those of the pair with the highest work of separation less the cost of its two cuts, which is the potential's less what the bare slabs gain in DFT. Band edges are those of the unstrained bulk crystals in HSE06, plus any spin–orbit shift from r²SCAN in VASP, lined up by the atoms' potentials in each slab's middle, and followed to the interface along any field there.", "check_against_measurements": {"summary": "The valence offsets were compared with published measurements on 103 pairs, whatever face was measured, and the conduction offsets on 40, many of them derived from measured gaps. They were 0.91 and 0.93 eV off (root mean square). Half of the valence offsets were within 0.38 eV, but 19 missed by over 1 eV, and the worst by 3.9 eV. Sorted afterwards, those with a face that is said to be made neutral by a partly filled plane, or with a warning of a field, did no better than predicting no change, and those with a gap of over 6 eV were about 1.2 eV off. The work and the dipole are unchecked. About a fifth of the library was added after this comparison: most of its magnets, ordered alloys and semimetals, every crystal of over 24 atoms, and those with Pr, Nd or a noble gas.", "properties": {"valence offset": {"bar": "missed, with a mean error in a change of 0.92 eV, against a bar of 0.35 and 1.76 for predicting no change", "least_change_taken_as_resolved": "0.95 eV"}, "conduction offset": {"bar": "missed, with a mean error in a change of 0.70 eV, against a bar of 0.35 and 1.42 for predicting no change", "least_change_taken_as_resolved": "0.95 eV"}}}, "known_limit": "Our DFT code often warns that a k-mesh, which is shifted off Γ, lacks the crystal's symmetry. For 107 bulk crystals with that warning, the HSE06 gaps were within 0.1 eV of VASP's. Its effect on the slabs is untested.", "warnings": ["Nothing tests how far the two crystals would react in time, or whether this interface could be grown. Other faces, endings or oxygen contents can give very different values."], "caution": "Some of these results are doubtful; see the notes after them.", "substrate": {"formula": "CaCrO4", "space_group": "I4_1/amd", "lattice_lengths_A": [7.217, 7.217, 6.256], "face": "(100)", "cells_in_the_ending": 1, "outer_planes_before_relaxing": "O₂, Ca₂Cr₂O₄ at 1.3 Å, O₂ at 2.6 Å", "on_the_relaxed_bare_face": "each element's outermost atom lies at a depth of 0.0 Å for O, 1.2 Å for Cr and 1.3 Å for Ca", "hse06_gap_eV": 3.56, "r2scan_rvv10_gap_without_spin_orbit_coupling_eV": 2.47, "spin_orbit_coupling_included": false, "bare_ionisation_energy_eV": 8.56, "bare_electron_affinity_eV": 5.0}, "film": {"formula": "ZnS", "space_group": "F-43m", "lattice_lengths_A": [5.37, 5.37, 5.37], "face": "(111)A", "cells_in_the_ending": 4, "outer_planes_before_relaxing": "Zn₃, S₄ at 0.8 Å", "on_the_relaxed_bare_face": "each element's outermost atom lies at a depth of 0.0 Å for Zn and 0.1 Å for S", "note": "The lattice lengths are the unstrained crystal's, and the bare levels the strained film's.", "hse06_gap_eV": 3.4, "r2scan_rvv10_gap_without_spin_orbit_coupling_eV": 2.7, "spin_orbit_coupling_included": true, "bare_ionisation_energy_eV": 5.79, "bare_electron_affinity_eV": 2.39}, "fit": "8 cells of ZnS(111)A on 2 of CaCrO₄(100), with [10-1] along [010], in 90.3 Å² and 248 atoms; the film is strained by −4.9% and −5.0% in the plane and +3.4% along its normal", "values": {"valence_offset_eV": 2.45, "conduction_offset_eV": 2.3, "work_of_separation_J_per_m2": 0.61, "shortest_distance_across_A": 2.04, "interface_dipole_eV": -0.32, "alignment": "staggered (type II), with the lower conduction edge in CaCrO₄ and the higher valence edge in ZnS"}, "standard_errors": {}, "definitions": {"valence_offset_eV": "The film's valence edge less the substrate's.", "conduction_offset_eV": "The film's conduction edge less the substrate's.", "work_of_separation_J_per_m2": "The energy to part the interface into two relaxed slabs, with the film still strained.", "shortest_distance_across_A": "The shortest distance between an atom of the substrate and one of the film.", "interface_dipole_eV": "How far joining raises the film's levels against the substrate's, from where a common vacuum level puts them."}, "search": ["the learned potential PET-MAD, with D3's dispersion, relaxed 32 placings of 2 pairs of endings, and has a work of separation of 0.69 J/m² for this one", "CaCrO₄ ends, before relaxing and in one cell of its face, in O₂, Ca₂Cr₂O₄ at 1.3 Å, O₂ at 2.6 Å", "ZnS(111)A is made neutral by a partly filled outer plane, and ends, before relaxing and in 4 cells of its face, in Zn₃, S₄ at 0.8 Å"], "other_endings": ["in the same DFT with ZnS ending in S, Zn₄ at 2.3 Å, which ranks 0.20 J/m² behind: valence offset +2.03 eV, conduction offset +1.88 eV, dipole +0.27 eV and work of separation 0.46 J/m², with a bare ionisation energy of 6.80 eV for ZnS and Zn–O nearest across (its joined cell's furthest atom, of S, moved 1.50 Å; less sure, for a field in a slab, a rearranged joined cell and a rearranged bare slab)"], "bonding": "shortest distance across 2.04 Å (Zn–O, the film's atom first); contacts within 1.17 times their covalent radii and 0.7 Å of both atoms' shortest: Zn–O 4.4 per nm² at 2.04–2.06 Å", "structure": {"cell_A": [[0.0, 7.217, 0.0], [-12.512, 0.0, 0.0], [0.0, 0.0, 56.0]], "symbols": "O O Ca Ca Cr Cr O O O O O O O O Ca Ca Cr Cr O O O O O O O O Ca Ca Cr Cr O O O O O O O O Ca Ca Cr Cr O O O O O O O O Ca Ca Cr Cr O O O O O O O O Ca Ca Cr Cr O O O O O O O O Ca Ca Cr Cr O O O O O O O O Ca Ca Cr Cr O O O O O O O O Ca Ca Cr Cr O O O O O O O O Ca Ca Cr Cr O O O O O O Zn S S S S Zn Zn Zn Zn S S S S Zn Zn Zn Zn S S S S Zn Zn Zn Zn S S S S Zn Zn Zn Zn S S S S Zn Zn Zn Zn S S S S Zn Zn Zn Zn S S S S Zn Zn Zn Zn S S S S Zn Zn Zn Zn S S S S Zn Zn Zn Zn S S S S Zn Zn Zn Zn S S S S Zn Zn Zn Zn S S S S Zn Zn Zn Zn S S S S Zn Zn Zn Zn S S S S Zn Zn Zn Zn S S S S Zn Zn Zn Zn S S S S Zn Zn Zn", "substrate_atoms": 120, "positions_from_the_learned_potential_A": [[-4.13, 7.2, 6.62], [-3.68, 3.6, 6.62], [-1.62, 3.6, 7.97], [-6.2, 7.21, 7.97], [-3.1, 7.21, 7.85], [-4.72, 3.6, 7.85], [-2.08, 5.91, 7.81], [-5.74, 4.9, 7.8], [-2.08, 1.29, 7.79], [-5.74, 2.3, 7.79], [-3.75, 3.59, 9.19], [-4.07, 7.21, 9.19], [-1.01, 3.6, 10.19], [-0.55, 0.0, 10.19], [-4.68, 7.22, 11.47], [-3.14, 3.61, 11.47], [-6.26, 3.61, 11.5], [-1.56, 7.22, 11.49], [-5.27, 2.31, 11.5], [-2.55, 1.3, 11.5], [-5.27, 4.91, 11.49], [-2.55, 5.91, 11.49], [-0.55, 7.22, 12.79], [-1.01, 3.61, 12.79], [-4.14, 0.0, 13.78], [-3.68, 3.61, 13.78], [-1.56, 3.61, 15.09], [-6.26, 0.0, 15.09], [-3.13, 0.0, 15.09], [-4.69, 3.61, 15.09], [-2.12, 5.91, 15.09], [-5.7, 4.92, 15.09], [-2.12, 1.31, 15.09], [-5.7, 2.3, 15.09], [-3.68, 3.61, 16.4], [-4.14, 0.0, 16.4], [-1.01, 3.61, 17.39], [-0.55, 0.0, 17.39], [-4.69, 0.01, 18.64], [-3.14, 3.62, 18.64], [-6.27, 3.62, 18.68], [-1.55, 0.01, 18.68], [-5.27, 2.32, 18.7], [-2.55, 1.31, 18.69], [-5.27, 4.92, 18.67], [-2.55, 5.92, 18.7], [-0.55, 0.01, 19.99], [-1.02, 3.61, 19.99], [-4.07, 0.04, 20.96], [-3.78, 3.7, 20.97], [-1.61, 3.66, 22.21], [-6.22, 0.05, 22.23], [-3.09, 0.04, 22.26], [-4.73, 3.66, 22.29], [-2.08, 5.96, 22.32], [-5.75, 4.95, 22.41], [-2.08, 1.34, 22.32], [-5.73, 2.36, 22.32], [-3.65, 3.62, 23.53], [-4.14, 0.04, 23.53], [-10.39, 7.2, 6.62], [-9.94, 3.6, 6.62], [-7.87, 3.6, 7.97], [-12.46, 7.21, 7.97], [-9.36, 7.21, 7.85], [-10.97, 3.6, 7.85], [-8.34, 5.91, 7.81], [-12.0, 4.9, 7.8], [-8.34, 1.29, 7.79], [-11.99, 2.3, 7.79], [-10.01, 3.59, 9.19], [-10.32, 7.21, 9.19], [-7.26, 3.6, 10.19], [-6.81, 0.0, 10.19], [-10.93, 7.22, 11.47], [-9.4, 3.61, 11.47], [-0.01, 3.61, 11.5], [-7.81, 7.22, 11.49], [-11.52, 2.31, 11.5], [-8.81, 1.3, 11.5], [-11.52, 4.91, 11.49], [-8.8, 5.91, 11.49], [-6.81, 7.22, 12.79], [-7.27, 3.61, 12.79], [-10.39, 0.0, 13.78], [-9.94, 3.61, 13.78], [-7.82, 3.61, 15.09], [0.0, 0.0, 15.09], [-9.38, 0.0, 15.09], [-10.95, 3.61, 15.09], [-8.37, 5.91, 15.09], [-11.96, 4.92, 15.09], [-8.37, 1.31, 15.09], [-11.96, 2.3, 15.09], [-9.94, 3.61, 16.4], [-10.39, 0.0, 16.4], [-7.27, 3.61, 17.39], [-6.81, 0.0, 17.39], [-10.94, 0.0, 18.64], [-9.39, 3.61, 18.64], [-0.01, 3.61, 18.68], [-7.81, 0.0, 18.68], [-11.53, 2.31, 18.69], [-8.8, 1.3, 18.69], [-11.53, 4.91, 18.69], [-8.8, 5.92, 18.69], [-6.8, 7.22, 19.99], [-7.27, 3.64, 19.99], [-10.33, 0.0, 20.96], [-10.04, 3.59, 20.97], [-7.86, 3.63, 22.21], [-12.48, 0.01, 22.23], [-9.34, 0.03, 22.26], [-10.99, 3.62, 22.29], [-8.33, 5.95, 22.35], [-11.99, 4.93, 22.33], [-8.34, 1.33, 22.29], [-12.01, 2.34, 22.41], [-9.91, 3.66, 23.53], [-10.39, 0.05, 23.53], [-6.79, 1.86, 49.38], [-8.85, 5.47, 48.55], [-12.01, 0.02, 48.48], [-8.82, 1.87, 48.45], [-12.01, 3.71, 48.46], [-7.88, 7.16, 47.46], [-10.96, 1.86, 47.69], [-7.87, 3.79, 47.47], [-10.81, 5.47, 47.47], [-7.81, 0.05, 45.17], [-10.94, 1.86, 45.34], [-7.81, 3.67, 45.18], [-10.94, 5.47, 45.18], [-0.51, 5.47, 44.32], [-9.91, 3.65, 44.33], [-0.48, 1.86, 44.33], [-9.91, 0.08, 44.33], [-0.51, 5.47, 42.02], [-9.89, 3.66, 42.02], [-0.51, 1.86, 42.02], [-9.89, 0.05, 42.02], [-11.98, 0.06, 41.12], [-8.85, 5.47, 41.12], [-11.98, 3.66, 41.12], [-8.85, 1.86, 41.12], [-11.98, 0.05, 38.82], [-8.85, 5.47, 38.82], [-11.98, 3.66, 38.82], [-8.85, 1.86, 38.82], [-10.94, 1.86, 37.92], [-7.81, 0.06, 37.92], [-10.94, 5.47, 37.92], [-7.81, 3.66, 37.92], [-10.94, 1.86, 35.62], [-7.81, 0.05, 35.62], [-10.94, 5.47, 35.62], [-7.81, 3.66, 35.62], [-9.89, 3.66, 34.72], [-0.51, 5.47, 34.72], [-9.89, 0.06, 34.72], [-0.51, 1.86, 34.72], [-9.89, 3.66, 32.41], [-0.51, 5.47, 32.41], [-9.89, 0.05, 32.41], [-0.51, 1.86, 32.41], [-8.85, 5.47, 31.51], [-11.98, 0.06, 31.51], [-8.85, 1.86, 31.51], [-11.98, 3.66, 31.51], [-8.81, 5.47, 29.18], [-12.01, 0.03, 29.24], [-8.83, 1.85, 29.23], [-12.0, 3.68, 29.25], [-7.8, 0.08, 28.2], [-10.94, 1.85, 28.44], [-7.8, 3.63, 28.25], [-10.92, 5.46, 28.32], [-7.76, 0.23, 25.88], [-10.95, 1.86, 26.16], [-7.74, 3.44, 25.94], [-11.24, 5.46, 26.08], [-9.91, 3.79, 25.57], [-6.9, 5.45, 25.85], [-9.94, 7.14, 25.53], [-0.53, 5.47, 49.38], [-2.6, 1.86, 48.55], [-5.75, 3.63, 48.48], [-2.56, 5.48, 48.45], [-5.75, 0.1, 48.46], [-1.63, 3.56, 47.46], [-4.7, 5.47, 47.69], [-1.62, 0.18, 47.47], [-4.56, 1.87, 47.47], [-1.56, 3.66, 45.17], [-4.69, 5.47, 45.34], [-1.56, 0.06, 45.18], [-4.68, 1.86, 45.18], [-6.77, 1.86, 44.32], [-3.65, 0.04, 44.33], [-6.74, 5.47, 44.33], [-3.66, 3.69, 44.33], [-6.77, 1.86, 42.02], [-3.64, 0.05, 42.02], [-6.77, 5.47, 42.02], [-3.64, 3.66, 42.02], [-5.72, 3.66, 41.12], [-2.59, 1.86, 41.12], [-5.72, 0.06, 41.12], [-2.59, 5.47, 41.12], [-5.72, 3.66, 38.82], [-2.59, 1.86, 38.82], [-5.72, 0.05, 38.82], [-2.59, 5.47, 38.82], [-4.68, 5.47, 37.92], [-1.55, 3.66, 37.92], [-4.68, 1.86, 37.92], [-1.55, 0.06, 37.92], [-4.68, 5.47, 35.62], [-1.55, 3.66, 35.62], [-4.68, 1.86, 35.62], [-1.55, 0.05, 35.62], [-3.64, 0.06, 34.72], [-6.76, 1.86, 34.72], [-3.64, 3.66, 34.72], [-6.76, 5.47, 34.72], [-3.64, 0.05, 32.41], [-6.77, 1.86, 32.41], [-3.64, 3.66, 32.41], [-6.77, 5.47, 32.41], [-2.59, 1.86, 31.51], [-5.72, 3.66, 31.51], [-2.59, 5.47, 31.51], [-5.72, 0.06, 31.51], [-2.56, 1.84, 29.18], [-5.74, 3.64, 29.25], [-2.57, 5.47, 29.23], [-5.75, 0.07, 29.24], [-1.55, 3.68, 28.25], [-4.68, 5.46, 28.44], [-1.55, 0.02, 28.19], [-4.66, 1.85, 28.32], [-1.49, 3.87, 25.94], [-4.7, 5.46, 26.15], [-1.5, 7.09, 25.87], [-4.99, 1.86, 26.09], [-3.68, 0.18, 25.53], [-0.64, 1.87, 25.85], [-3.65, 3.53, 25.57]], "relaxed_positions_A": [[-4.13, 7.2, 6.62], [-3.68, 3.6, 6.62], [-1.62, 3.6, 7.97], [-6.2, 7.21, 7.97], [-3.1, 7.21, 7.85], [-4.72, 3.6, 7.85], [-2.08, 5.91, 7.81], [-5.74, 4.9, 7.8], [-2.08, 1.29, 7.79], [-5.74, 2.3, 7.79], [-3.75, 3.59, 9.19], [-4.07, 7.21, 9.19], [-1.01, 3.6, 10.19], [-0.55, 0.0, 10.19], [-4.68, 7.22, 11.47], [-3.14, 3.61, 11.47], [-6.26, 3.61, 11.5], [-1.56, 7.22, 11.49], [-5.27, 2.31, 11.5], [-2.55, 1.3, 11.5], [-5.27, 4.91, 11.49], [-2.55, 5.91, 11.49], [-0.55, 7.22, 12.79], [-1.01, 3.61, 12.79], [-4.14, 0.0, 13.78], [-3.68, 3.61, 13.78], [-1.56, 3.61, 15.09], [-6.26, 0.0, 15.09], [-3.13, 0.0, 15.09], [-4.69, 3.61, 15.09], [-2.12, 5.91, 15.09], [-5.7, 4.92, 15.09], [-2.12, 1.31, 15.09], [-5.7, 2.3, 15.09], [-3.68, 3.61, 16.4], [-4.14, 0.0, 16.4], [-1.01, 3.61, 17.39], [-0.55, 0.0, 17.39], [-4.69, 0.01, 18.66], [-3.13, 3.62, 18.67], [-6.27, 3.62, 18.69], [-1.55, 0.01, 18.69], [-5.27, 2.32, 18.7], [-2.55, 1.31, 18.68], [-5.27, 4.92, 18.67], [-2.55, 5.93, 18.69], [-0.54, 0.02, 19.99], [-1.02, 3.61, 19.99], [-4.08, 0.04, 20.95], [-3.77, 3.69, 20.96], [-1.6, 3.66, 22.24], [-6.22, 0.05, 22.24], [-3.09, 0.04, 22.25], [-4.73, 3.65, 22.28], [-2.08, 5.96, 22.3], [-5.75, 4.95, 22.4], [-2.08, 1.34, 22.32], [-5.73, 2.35, 22.31], [-3.65, 3.62, 23.53], [-4.13, 0.04, 23.53], [-10.39, 7.2, 6.62], [-9.94, 3.6, 6.62], [-7.87, 3.6, 7.97], [-12.46, 7.21, 7.97], [-9.36, 7.21, 7.85], [-10.97, 3.6, 7.85], [-8.34, 5.91, 7.81], [-12.0, 4.9, 7.8], [-8.34, 1.29, 7.79], [-11.99, 2.3, 7.79], [-10.01, 3.59, 9.19], [-10.32, 7.21, 9.19], [-7.26, 3.6, 10.19], [-6.81, 0.0, 10.19], [-10.93, 7.22, 11.47], [-9.4, 3.61, 11.47], [-0.01, 3.61, 11.5], [-7.81, 7.22, 11.49], [-11.52, 2.31, 11.5], [-8.81, 1.3, 11.5], [-11.52, 4.91, 11.49], [-8.8, 5.91, 11.49], [-6.81, 7.22, 12.79], [-7.27, 3.61, 12.79], [-10.39, 0.0, 13.78], [-9.94, 3.61, 13.78], [-7.82, 3.61, 15.09], [0.0, 0.0, 15.09], [-9.38, 0.0, 15.09], [-10.95, 3.61, 15.09], [-8.37, 5.91, 15.09], [-11.96, 4.92, 15.09], [-8.37, 1.31, 15.09], [-11.96, 2.3, 15.09], [-9.94, 3.61, 16.4], [-10.39, 0.0, 16.4], [-7.27, 3.61, 17.39], [-6.81, 0.0, 17.39], [-10.94, 0.0, 18.66], [-9.39, 3.61, 18.67], [-0.01, 3.61, 18.69], [-7.81, 0.0, 18.69], [-11.52, 2.31, 18.68], [-8.81, 1.3, 18.69], [-11.52, 4.91, 18.69], [-8.81, 5.92, 18.69], [-6.8, 7.22, 19.99], [-7.27, 3.63, 19.99], [-10.33, 0.0, 20.95], [-10.03, 3.59, 20.96], [-7.85, 3.63, 22.24], [-12.48, 0.01, 22.24], [-9.34, 0.02, 22.25], [-10.99, 3.63, 22.28], [-8.33, 5.94, 22.33], [-11.99, 4.93, 22.31], [-8.34, 1.33, 22.28], [-12.0, 2.33, 22.41], [-9.91, 3.66, 23.53], [-10.38, 0.04, 23.53], [-6.79, 1.85, 49.39], [-8.86, 5.47, 48.55], [-12.01, 0.01, 48.49], [-8.83, 1.86, 48.46], [-12.02, 3.71, 48.47], [-7.89, 7.16, 47.47], [-10.96, 1.86, 47.7], [-7.88, 3.78, 47.47], [-10.82, 5.47, 47.48], [-7.82, 0.05, 45.18], [-10.95, 1.86, 45.34], [-7.82, 3.66, 45.19], [-10.94, 5.47, 45.19], [-0.52, 5.47, 44.33], [-9.91, 3.64, 44.34], [-0.49, 1.86, 44.33], [-9.92, 0.07, 44.34], [-0.51, 5.46, 42.03], [-9.9, 3.66, 42.03], [-0.51, 1.85, 42.03], [-9.9, 0.05, 42.03], [-11.98, 0.05, 41.13], [-8.85, 5.46, 41.13], [-11.98, 3.66, 41.13], [-8.85, 1.85, 41.13], [-11.98, 0.05, 38.83], [-8.86, 5.46, 38.83], [-11.98, 3.66, 38.83], [-8.86, 1.85, 38.83], [-10.94, 1.85, 37.93], [-7.81, 0.05, 37.93], [-10.94, 5.46, 37.93], [-7.81, 3.66, 37.93], [-10.94, 1.85, 35.62], [-7.81, 0.05, 35.62], [-10.94, 5.46, 35.62], [-7.81, 3.66, 35.62], [-9.9, 3.66, 34.72], [-0.51, 5.46, 34.72], [-9.9, 0.05, 34.72], [-0.51, 1.85, 34.72], [-9.9, 3.66, 32.42], [-0.51, 5.46, 32.42], [-9.9, 0.05, 32.42], [-0.51, 1.85, 32.42], [-8.85, 5.46, 31.52], [-11.98, 0.05, 31.52], [-8.85, 1.85, 31.52], [-11.98, 3.66, 31.52], [-8.81, 5.47, 29.17], [-12.01, 0.03, 29.24], [-8.83, 1.85, 29.22], [-12.0, 3.68, 29.24], [-7.8, 0.08, 28.19], [-10.94, 1.85, 28.44], [-7.8, 3.63, 28.23], [-10.92, 5.46, 28.32], [-7.75, 0.24, 25.86], [-10.96, 1.86, 26.14], [-7.74, 3.43, 25.91], [-11.23, 5.46, 26.07], [-9.91, 3.78, 25.57], [-6.92, 5.45, 25.83], [-9.93, 7.15, 25.53], [-0.54, 5.46, 49.39], [-2.6, 1.86, 48.55], [-5.76, 3.62, 48.49], [-2.57, 5.47, 48.46], [-5.76, 0.1, 48.47], [-1.63, 3.55, 47.47], [-4.7, 5.46, 47.7], [-1.62, 0.17, 47.47], [-4.56, 1.86, 47.48], [-1.56, 3.66, 45.18], [-4.69, 5.46, 45.34], [-1.56, 0.06, 45.19], [-4.68, 1.86, 45.19], [-6.77, 1.86, 44.33], [-3.66, 0.03, 44.34], [-6.75, 5.46, 44.33], [-3.66, 3.68, 44.34], [-6.77, 1.85, 42.03], [-3.64, 0.05, 42.03], [-6.77, 5.46, 42.03], [-3.64, 3.66, 42.03], [-5.73, 3.66, 41.13], [-2.6, 1.85, 41.13], [-5.73, 0.05, 41.13], [-2.6, 5.46, 41.13], [-5.73, 3.66, 38.83], [-2.6, 1.85, 38.83], [-5.73, 0.05, 38.83], [-2.6, 5.46, 38.83], [-4.68, 5.46, 37.93], [-1.56, 3.66, 37.93], [-4.68, 1.85, 37.93], [-1.56, 0.05, 37.93], [-4.68, 5.46, 35.62], [-1.56, 3.66, 35.62], [-4.68, 1.85, 35.62], [-1.56, 0.05, 35.62], [-3.64, 0.05, 34.72], [-6.77, 1.85, 34.72], [-3.64, 3.66, 34.72], [-6.77, 5.46, 34.72], [-3.64, 0.05, 32.42], [-6.77, 1.85, 32.42], [-3.64, 3.66, 32.42], [-6.77, 5.46, 32.42], [-2.6, 1.85, 31.52], [-5.73, 3.66, 31.52], [-2.6, 5.46, 31.52], [-5.73, 0.05, 31.52], [-2.56, 1.85, 29.18], [-5.74, 3.64, 29.24], [-2.57, 5.47, 29.22], [-5.75, 0.07, 29.24], [-1.55, 3.69, 28.23], [-4.68, 5.46, 28.44], [-1.55, 0.02, 28.19], [-4.67, 1.85, 28.32], [-1.48, 3.88, 25.91], [-4.71, 5.46, 26.14], [-1.49, 7.07, 25.86], [-4.98, 1.86, 26.07], [-3.68, 0.17, 25.53], [-0.66, 1.87, 25.83], [-3.65, 3.53, 25.57]], "largest_force_eV_per_A": 0.036}, "notes_on_the_results": {"warnings": ["Alone, the slab of ZnS carries a field, by which its bare levels were moved 0.55 eV.", "ZnS's bare levels, and so the dipole, are those of its partly filled plane, and may be far from a real surface's. So may the line-up, where the crystals hardly bond.", "The joined cell has next to no gap in r²SCAN, so the offsets depend on how the states there are filled."]}, "run_times": ["structure search with the learned potential PET-MAD and D3 (248 atoms): 1,080 s on 16 vCPUs (Intel Xeon).", "r²SCAN+rVV10 potentials and edges of a bulk crystal in our DFT code, 2 runs (2 to 12 atoms): 4 to 6 s each on 16 vCPUs (AMD EPYC, Intel Xeon).", "HSE06 band edges of a bulk crystal in our DFT code, 2 runs (2 to 12 atoms): 9 to 11 s each on 16 vCPUs (Intel Xeon).", "r²SCAN+rVV10 relaxation of a slab in our DFT code, 5 runs (120 to 248 atoms): 53 to 1,133 s each on 16 vCPUs (AMD EPYC).", "r²SCAN+rVV10 single point of a slab in our DFT code, 5 runs (120 to 248 atoms): 65 to 515 s each on 16 vCPUs (AMD EPYC, Intel Xeon)."]}